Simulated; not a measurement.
{"material": "I4₁/amd MoB(001) on Fm-3m RaF₂(110)", "family": "metals on semiconductors and insulators", "design": {"substrate": "RaF2", "film": "MoB", "fit": 1}, "method": "One abrupt interface between two stoichiometric slabs in vacuum, at 0 K, with the film strained to the substrate. Indices are on the axes of each space group's standard setting. Each crystal was relaxed beforehand in r²SCAN+rVV10 in VASP. The learned potential PET-MAD ranked its faces and endings, and with D3 chose the arrangement, and but for magnetic metals and some other magnets set the film's thinning and inner displacements and each slab's far face, which DFT holds as they are. r²SCAN+rVV10 in our DFT code (PAW, 480 eV, dipole correction) relaxed up to 6 Å on each side of the interface, and the same atoms of each slab alone, for up to three pairs of endings. The values are those of the pair with the highest work of separation less the cost of its two cuts, which is the potential's less what the bare slabs gain in DFT. Band edges are those of the unstrained bulk crystals in HSE06, plus any spin–orbit shift from r²SCAN in VASP, lined up by the atoms' potentials in each slab's middle, and followed to the interface along any field there.", "check_against_measurements": {"summary": "The barriers were compared with published measurements on 249 pairs, whatever face was measured and with a pair's two barriers related by its measured gap, and were 0.45 eV off for electrons and 0.53 for holes (root mean square), with the largest misses on wide gaps. Their differences between two substrates under one metal beat predicting none, though for electrons only narrowly without the gaps of over 5 eV, but those between two metals on one substrate didn't: they were 0.44 eV off against 0.38, though 70% of those measured at 0.2 eV or more had the right sign. The works were compared with those of 62 pairs, mostly from liquid drops on ceramics or glass and then raised by 28% (the median by which the solid metals' calculated surface energies exceed their liquids' measured surface tensions), and were 0.76 J/m² too high on average, most of all on nitrides, SiC and diamond, and their differences were worse than predicting none (1.04 against 0.54 J/m²). The dipole is unchecked. Where two metals' barriers were calculated to differ by 0.65 eV or more, the measured difference was typically a third of that, so a ranking of metals is the calculation's, and may not hold in real contacts. The 25 electron barriers that were calculated at 0.6 eV or less, with 1.5 eV or more for holes, were 0.5 eV too low on average. About a fifth of the library was added after this comparison: most of its magnets, ordered alloys and semimetals, every crystal of over 24 atoms, and those with Pr, Nd or a noble gas. Eleven electron barriers with those metals, seven of them Cr's, were then 0.77 eV off, or 0.43 without Cr on BN, which was 2.2 eV too low. Three more were stopped unfinished.", "properties": {"electron barrier": {"bar": "missed, with an error in a change of substrate of 0.63 eV, against a bar of 0.40 and 1.31 for predicting no change", "least_change_taken_as_resolved": "0.65 eV"}, "hole barrier": {"bar": "missed, with an error in a change of substrate of 0.80 eV, against a bar of 0.40 and 1.71 for predicting no change", "least_change_taken_as_resolved": "0.8 eV"}}, "failed": {"a barrier's change between two metals on one substrate": "an error of 0.44 eV, against a bar of 0.40 and 0.38 for predicting no change", "work of separation": "an error in a change of 1.04 J/m², against a bar of 0.45 and 0.54 for predicting no change"}}, "known_limit": "Against measurements of liquid metals on crystals with a gap, this method's works of separation did worse than predicting no change. They are those of ideal, clean faces, and can be many times the measured ones, above all on diamond, SiC and nitrides.", "warnings": ["Nothing tests how far the two crystals would react in time, or whether this interface could be grown. Other faces, endings or oxygen contents can give very different values."], "caution": "Some of these results are doubtful; see the notes after them.", "substrate": {"formula": "RaF2", "space_group": "Fm-3m", "lattice_lengths_A": [6.355, 6.355, 6.355], "face": "(110)", "cells_in_the_ending": 1, "outer_planes_before_relaxing": "RaF₂, RaF₂ at 2.2 Å", "on_the_relaxed_bare_face": "each element's outermost atom lies at a depth of 0.0 Å for F and 0.0 Å for Ra", "hse06_gap_eV": 7.8, "r2scan_rvv10_gap_without_spin_orbit_coupling_eV": 6.5, "spin_orbit_coupling_included": true, "bare_ionisation_energy_eV": 7.79, "bare_electron_affinity_eV": -0.01}, "film": {"formula": "MoB", "space_group": "I4_1/amd", "lattice_lengths_A": [3.115, 3.115, 16.951], "face": "(001)", "cells_in_the_ending": 1, "outer_planes_before_relaxing": "B, Mo at 0.7 Å, Mo at 2.5 Å", "on_the_relaxed_bare_face": "each element's outermost atom lies at a depth of 0.0 Å for B and 0.4 Å for Mo", "note": "The lattice lengths are the unstrained crystal's, and the bare levels the strained film's.", "bare_work_function_eV": 4.64}, "fit": "6 cells of MoB(001) on 2 of RaF₂(110), with [010] along [001], in 57.1 Å² and 126 atoms; the film is strained by +2.0% and −3.8% in the plane and +0.9% along its normal", "values": {"electron_barrier_eV": 2.59, "hole_barrier_eV": 5.21, "work_of_separation_J_per_m2": 0.44, "shortest_distance_across_A": 2.17, "interface_dipole_eV": 2.06}, "standard_errors": {}, "definitions": {"electron_barrier_eV": "The substrate's conduction edge less the Fermi level.", "hole_barrier_eV": "The Fermi level less the substrate's valence edge.", "work_of_separation_J_per_m2": "The energy to part the interface into two relaxed slabs, with the film still strained.", "shortest_distance_across_A": "The shortest distance between an atom of the substrate and one of the film.", "interface_dipole_eV": "How far joining raises the film's levels against the substrate's, from where a common vacuum level puts them."}, "search": ["the learned potential PET-MAD, with D3's dispersion, relaxed 32 placings, and has a work of separation of 1.00 J/m² for this one", "RaF₂ ends, before relaxing and in one cell of its face, in RaF₂, RaF₂ at 2.2 Å", "MoB ends, before relaxing and in one cell of its face, in B, Mo at 0.7 Å, Mo at 2.5 Å"], "other_endings": [], "bonding": "shortest distance across 2.17 Å (Mo–F, the film's atom first); contacts within 1.17 times their covalent radii and 0.7 Å of both atoms' shortest: Mo–F 1.8 per nm² at 2.17 Å, B–Ra 3.5 per nm² at 3.30–3.33 Å, Mo–Ra 5.3 per nm² at 3.97–4.02 Å", "structure": {"cell_A": [[0.0, 6.355, 0.0], [-8.987, 0.0, 0.0], [0.0, 0.0, 46.08]], "symbols": "Ra F F Ra F F Ra F F Ra F F Ra F F Ra F F Ra F F Ra F F Ra F F Ra F F Ra F F Ra F F Ra F F Ra F F Ra F F Ra F F Ra F F Ra F F B Mo Mo B B Mo Mo B B Mo Mo B B Mo Mo B B Mo Mo B B Mo Mo B B Mo Mo B B Mo Mo B B Mo Mo B B Mo Mo B B Mo Mo B B Mo Mo B B Mo Mo B B Mo Mo B B Mo Mo B B Mo Mo B B Mo Mo B B Mo Mo B", "substrate_atoms": 54, "positions_from_the_learned_potential_A": [[-4.52, 0.01, 6.73], [-2.27, 1.49, 6.83], [-2.27, 4.89, 6.86], [-2.25, 3.18, 8.91], [-4.5, 4.8, 8.98], [-4.5, 1.55, 8.98], [-4.49, 0.0, 11.3], [-2.25, 1.59, 11.3], [-2.25, 4.77, 11.3], [-2.25, 3.18, 13.54], [-4.49, 4.77, 13.54], [-4.49, 1.59, 13.54], [-4.49, 0.0, 15.79], [-2.25, 1.59, 15.79], [-2.25, 4.77, 15.79], [-2.25, 3.18, 18.04], [-4.49, 4.77, 18.04], [-4.49, 1.59, 18.04], [-4.49, 0.01, 20.41], [-2.24, 1.6, 20.24], [-2.24, 4.78, 20.22], [-2.23, 3.2, 22.7], [-4.49, 4.7, 22.44], [-4.49, 1.61, 22.51], [-4.47, 0.09, 25.13], [-2.23, 1.53, 24.61], [-2.23, 5.08, 24.43], [-0.03, 0.01, 6.73], [-6.77, 1.49, 6.83], [-6.76, 4.89, 6.86], [-6.75, 3.18, 8.91], [-0.0, 4.8, 8.98], [-0.0, 1.55, 8.98], [-8.99, 0.0, 11.3], [-6.74, 1.59, 11.3], [-6.74, 4.77, 11.3], [-6.74, 3.18, 13.54], [-8.99, 4.77, 13.54], [0.0, 1.59, 13.54], [0.0, 0.0, 15.79], [-6.74, 1.59, 15.79], [-6.74, 4.77, 15.79], [-6.74, 3.18, 18.04], [0.0, 4.77, 18.04], [-8.99, 1.59, 18.04], [-8.98, 0.01, 20.41], [-6.73, 1.6, 20.25], [-6.73, 4.77, 20.23], [-6.73, 3.19, 22.75], [-8.96, 4.7, 22.44], [-8.96, 1.61, 22.51], [-8.97, 0.09, 25.13], [-6.73, 1.59, 24.77], [-6.72, 5.09, 24.48], [-5.15, 0.22, 39.35], [-3.65, 1.8, 39.03], [-5.15, 0.21, 37.11], [-3.65, 1.8, 36.46], [-3.65, 0.21, 35.39], [-2.15, 1.8, 34.68], [-3.65, 0.21, 32.89], [-2.15, 1.8, 32.18], [-3.65, 4.98, 31.13], [-2.15, 0.21, 30.47], [-3.64, 4.97, 28.6], [-2.15, 0.21, 28.14], [-2.15, 0.22, 39.35], [-0.65, 1.8, 39.03], [-2.15, 0.21, 37.11], [-0.65, 1.8, 36.46], [-0.65, 0.21, 35.39], [-8.14, 1.8, 34.68], [-0.65, 0.21, 32.89], [-8.14, 1.8, 32.17], [-0.65, 4.98, 31.13], [-8.14, 0.22, 30.46], [-0.66, 4.97, 28.6], [-8.14, 0.21, 28.17], [-8.14, 0.22, 39.35], [-6.64, 1.8, 39.03], [-8.14, 0.21, 37.11], [-6.64, 1.8, 36.46], [-6.64, 0.21, 35.39], [-5.15, 1.8, 34.68], [-6.64, 0.21, 32.89], [-5.15, 1.8, 32.17], [-6.65, 4.98, 31.12], [-5.15, 0.22, 30.46], [-6.65, 4.96, 28.54], [-5.15, 0.21, 28.18], [-5.15, 3.4, 39.35], [-3.65, 4.98, 39.03], [-5.15, 3.39, 37.11], [-3.65, 4.98, 36.46], [-3.65, 3.39, 35.39], [-2.15, 4.98, 34.68], [-3.65, 3.39, 32.89], [-2.15, 4.98, 32.18], [-3.65, 1.8, 31.13], [-2.15, 3.39, 30.49], [-3.64, 1.81, 28.59], [-2.15, 3.39, 28.25], [-2.15, 3.4, 39.35], [-0.65, 4.98, 39.03], [-2.15, 3.39, 37.11], [-0.65, 4.98, 36.46], [-0.65, 3.39, 35.39], [-8.14, 4.98, 34.68], [-0.65, 3.39, 32.89], [-8.14, 4.98, 32.17], [-0.65, 1.8, 31.13], [-8.14, 3.39, 30.45], [-0.66, 1.81, 28.59], [-8.16, 3.39, 28.11], [-8.14, 3.4, 39.35], [-6.64, 4.98, 39.03], [-8.14, 3.39, 37.11], [-6.64, 4.98, 36.46], [-6.64, 3.39, 35.39], [-5.15, 4.98, 34.68], [-6.64, 3.39, 32.89], [-5.15, 4.98, 32.17], [-6.64, 1.8, 31.12], [-5.15, 3.39, 30.45], [-6.65, 1.82, 28.53], [-5.13, 3.39, 28.11]], "relaxed_positions_A": [[-4.52, 0.01, 6.73], [-2.27, 1.49, 6.83], [-2.27, 4.89, 6.86], [-2.25, 3.18, 8.91], [-4.5, 4.8, 8.98], [-4.5, 1.55, 8.98], [-4.49, 0.0, 11.3], [-2.25, 1.59, 11.3], [-2.25, 4.77, 11.3], [-2.25, 3.18, 13.54], [-4.49, 4.77, 13.54], [-4.49, 1.59, 13.54], [-4.49, 0.0, 15.79], [-2.25, 1.59, 15.79], [-2.25, 4.77, 15.79], [-2.25, 3.18, 18.04], [-4.49, 4.77, 18.04], [-4.49, 1.59, 18.04], [-4.48, 0.04, 20.32], [-2.24, 1.62, 20.35], [-2.24, 4.8, 20.3], [-2.23, 3.23, 22.65], [-4.48, 4.83, 22.58], [-4.58, 1.62, 22.66], [-4.43, 0.07, 24.87], [-2.22, 1.56, 24.73], [-2.22, 4.99, 24.68], [-0.03, 0.01, 6.73], [-6.77, 1.49, 6.83], [-6.76, 4.89, 6.86], [-6.75, 3.18, 8.91], [-0.0, 4.8, 8.98], [-0.0, 1.55, 8.98], [-8.99, 0.0, 11.3], [-6.74, 1.59, 11.3], [-6.74, 4.77, 11.3], [-6.74, 3.18, 13.54], [-8.99, 4.77, 13.54], [0.0, 1.59, 13.54], [0.0, 0.0, 15.79], [-6.74, 1.59, 15.79], [-6.74, 4.77, 15.79], [-6.74, 3.18, 18.04], [0.0, 4.77, 18.04], [-8.99, 1.59, 18.04], [-8.99, 0.04, 20.32], [-6.73, 1.64, 20.34], [-6.73, 4.79, 20.34], [-6.72, 3.32, 22.6], [-8.97, 4.83, 22.59], [-8.87, 1.62, 22.66], [-9.0, 0.07, 24.86], [-6.67, 1.59, 26.03], [-6.72, 5.05, 24.72], [-5.16, 0.16, 39.21], [-3.66, 1.75, 38.89], [-5.16, 0.15, 36.97], [-3.66, 1.74, 36.32], [-3.66, 0.16, 35.25], [-2.16, 1.74, 34.54], [-3.66, 0.15, 32.75], [-2.16, 1.73, 32.05], [-3.67, 4.92, 30.97], [-2.16, 0.16, 30.32], [-3.65, 4.9, 28.47], [-2.16, 0.15, 28.02], [-2.16, 0.16, 39.21], [-0.66, 1.75, 38.89], [-2.16, 0.15, 36.97], [-0.66, 1.74, 36.32], [-0.66, 0.16, 35.25], [-8.15, 1.74, 34.54], [-0.66, 0.15, 32.75], [-8.15, 1.74, 32.05], [-0.65, 4.92, 30.97], [-8.13, 0.17, 30.31], [-0.67, 4.9, 28.47], [-8.17, 0.12, 28.09], [-8.15, 0.16, 39.21], [-6.65, 1.75, 38.89], [-8.15, 0.15, 36.97], [-6.65, 1.74, 36.32], [-6.65, 0.16, 35.25], [-5.16, 1.74, 34.54], [-6.65, 0.15, 32.75], [-5.16, 1.75, 32.05], [-6.65, 4.92, 30.97], [-5.17, 0.17, 30.31], [-6.66, 4.9, 28.42], [-5.14, 0.12, 28.09], [-5.16, 3.34, 39.21], [-3.66, 4.92, 38.89], [-5.16, 3.33, 36.97], [-3.66, 4.92, 36.32], [-3.66, 3.33, 35.25], [-2.16, 4.92, 34.54], [-3.66, 3.34, 32.75], [-2.16, 4.92, 32.04], [-3.66, 1.74, 31.0], [-2.16, 3.32, 30.34], [-3.65, 1.74, 28.46], [-2.16, 3.32, 28.08], [-2.16, 3.34, 39.21], [-0.66, 4.92, 38.89], [-2.16, 3.33, 36.97], [-0.66, 4.92, 36.32], [-0.66, 3.33, 35.25], [-8.15, 4.92, 34.54], [-0.66, 3.34, 32.75], [-8.15, 4.92, 32.02], [-0.66, 1.74, 31.0], [-8.13, 3.31, 30.3], [-0.67, 1.74, 28.47], [-8.18, 3.33, 28.0], [-8.15, 3.34, 39.21], [-6.65, 4.92, 38.89], [-8.15, 3.33, 36.97], [-6.65, 4.92, 36.32], [-6.65, 3.33, 35.25], [-5.16, 4.92, 34.54], [-6.65, 3.34, 32.75], [-5.16, 4.92, 32.02], [-6.65, 1.74, 31.02], [-5.17, 3.31, 30.29], [-6.66, 1.72, 28.2], [-5.13, 3.33, 28.0]], "largest_force_eV_per_A": 0.197}, "notes_on_the_results": {"warnings": ["The joined cell has rearranged, moving an atom of F in RaF₂ by 1.3 Å, and another search could end elsewhere.", "Relaxation hadn't settled in the joined cell (0.20 eV/Å)."]}, "run_times": ["structure search with the learned potential PET-MAD and D3 (126 atoms): 135 s on 16 vCPUs (Intel Xeon).", "r²SCAN+rVV10 potentials and edges of a bulk crystal in our DFT code (3 atoms): 5 s on 16 vCPUs (AMD EPYC).", "HSE06 band edges of a bulk crystal in our DFT code (3 atoms): 33 s on 16 vCPUs (AMD EPYC).", "r²SCAN+rVV10 relaxation of a slab in our DFT code, 4 runs (54 to 126 atoms): 284 to 5,118 s each on 16 vCPUs (AMD EPYC, Intel Xeon).", "r²SCAN+rVV10 single point of a slab in our DFT code, 2 runs (54 to 126 atoms): 224 to 3,300 s each on 16 vCPUs (Intel Xeon).", "r²SCAN+rVV10 relaxation of a slab in our DFT code (72 atoms): 166 s on 16 vCPUs (Intel Xeon).", "r²SCAN+rVV10 single point of a slab in our DFT code (72 atoms): 77 s on 16 vCPUs (Intel Xeon)."]}